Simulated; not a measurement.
{"formula": "FrAuSiS3", "space_group": "C2/m", "property": "band gap", "method": {"name": "HSE06, without phonons or spin–orbit coupling, but for the values that name the coupling", "program": "dft", "known_error": "In our tests on 150 semiconductors to which it gave 1 to 4 eV, HSE06 missed the measured gap by 0.3 eV on average, and was up to about 1 eV too narrow in ionic ones."}, "notes": ["HSE06's band edges were sought on its k-mesh, at points where the ground state's bands lie at or near their edges, and where its own levels pointed to a narrower gap. So a place that symmetry doesn't fix is usually taken from those bands, and is only rough.", "The change that spin–orbit coupling makes to the gap is from HSE06 made self-consistent with it.", "In our tests on 16 gaps under 4 eV, HSE06 with the coupling was 0.2 eV narrower than measured on average, and it can be 1 eV narrower in an ionic crystal.", "Coordinates of k are in the reciprocal axes of the conventional cell.", "The remaining notes are on the crystal's structure and ground state.", "Nearly all the compounds of Fr from which the hull is built are copies of like elements' compounds, so a missing competing phase is likelier than usual."], "structure": {"cell": {"a": 13.048, "b": 7.252, "c": 7.955, "beta": 114.25}, "sites": [["Fr", "4i", 0.1639, 0, 0.7633], ["Au", "4g", 0, 0.2617, 0], ["Si", "4i", 0.439, 0, 0.6139], ["S", "4i", 0.3816, 0, 0.3156], ["S", "8j", 0.113, 0.2505, 0.3109]], "relaxed_in": "r²SCAN+rVV10", "starting_structure": "a guess, made by putting other elements into another crystal's structure, with its cell estimated from like compounds, by learned potentials and a fit to DFT's volumes"}, "values": {"band_gap_eV": 2.93, "gap_type": "indirect", "valence_top_at": "Γ", "conduction_bottom_at": "zone-boundary point k = (0, 0, 0.5)", "least_direct_gap_eV": 3.26, "least_direct_gap_at": "near k = (0.12, 0, −0.39)", "band_gap_with_spin_orbit_eV": 2.86, "least_direct_gap_with_spin_orbit_eV": 3.15}, "ground_state": {"method": "r²SCAN+rVV10", "program": "dft", "energy_above_hull_meV_per_atom": 0, "band_gap_eV": 2.29, "band_gap_with_spin_orbit_eV": 2.22, "magnetic_order": "none"}, "run_times": {"this_property": ["HSE06 single point with band energies (12 atoms, 30 k-points, bands at 4 k-points): 20 s on 32 vCPUs (Intel Xeon).", "HSE06 single point with band energies (12 atoms, 16 k-points, bands at 2 k-points): 15 s on 16 vCPUs (Intel Xeon).", "HSE06+SOC single point with band energies (12 atoms, 16 k-points, bands at 2 k-points): 6.7 min on 32 vCPUs (Intel Xeon).", "Together these used 3.8 vCPU-hours."]}}